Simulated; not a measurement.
{"material": "I4/mcm W₅Si₃(100) on P2/c ZnWO₄(010)", "family": "metals on semiconductors and insulators", "design": {"substrate": "ZnWO4", "film": "W5Si3", "fit": 1}, "method": "One abrupt interface between two stoichiometric slabs in vacuum, at 0 K, with the film strained to the substrate. Indices are on the axes of each space group's standard setting. Each crystal was relaxed beforehand in r²SCAN+rVV10 in VASP. The learned potential PET-MAD ranked its faces and endings, and with D3 chose the arrangement, and but for magnetic metals and some other magnets set the film's thinning and inner displacements and each slab's far face, which DFT holds as they are. r²SCAN+rVV10 in our DFT code (PAW, 480 eV, dipole correction) relaxed up to 6 Å on each side of the interface, and the same atoms of each slab alone, for up to three pairs of endings. The values are those of the pair with the highest work of separation less the cost of its two cuts, which is the potential's less what the bare slabs gain in DFT. Band edges are those of the unstrained bulk crystals in HSE06, plus any spin–orbit shift from r²SCAN in VASP, lined up by the atoms' potentials in each slab's middle, and followed to the interface along any field there.", "check_against_measurements": {"summary": "The barriers were compared with published measurements on 249 pairs, whatever face was measured and with a pair's two barriers related by its measured gap, and were 0.45 eV off for electrons and 0.53 for holes (root mean square), with the largest misses on wide gaps. Their differences between two substrates under one metal beat predicting none, though for electrons only narrowly without the gaps of over 5 eV, but those between two metals on one substrate didn't: they were 0.44 eV off against 0.38, though 70% of those measured at 0.2 eV or more had the right sign. The works were compared with those of 62 pairs, mostly from liquid drops on ceramics or glass and then raised by 28% (the median by which the solid metals' calculated surface energies exceed their liquids' measured surface tensions), and were 0.76 J/m² too high on average, most of all on nitrides, SiC and diamond, and their differences were worse than predicting none (1.04 against 0.54 J/m²). The dipole is unchecked. Where two metals' barriers were calculated to differ by 0.65 eV or more, the measured difference was typically a third of that, so a ranking of metals is the calculation's, and may not hold in real contacts. The 25 electron barriers that were calculated at 0.6 eV or less, with 1.5 eV or more for holes, were 0.5 eV too low on average. About a fifth of the library was added after this comparison: most of its magnets, ordered alloys and semimetals, every crystal of over 24 atoms, and those with Pr, Nd or a noble gas. Eleven electron barriers with those metals, seven of them Cr's, were then 0.77 eV off, or 0.43 without Cr on BN, which was 2.2 eV too low. Three more were stopped unfinished.", "properties": {"electron barrier": {"bar": "missed, with an error in a change of substrate of 0.63 eV, against a bar of 0.40 and 1.31 for predicting no change", "least_change_taken_as_resolved": "0.65 eV"}, "hole barrier": {"bar": "missed, with an error in a change of substrate of 0.80 eV, against a bar of 0.40 and 1.71 for predicting no change", "least_change_taken_as_resolved": "0.8 eV"}}, "failed": {"a barrier's change between two metals on one substrate": "an error of 0.44 eV, against a bar of 0.40 and 0.38 for predicting no change", "work of separation": "an error in a change of 1.04 J/m², against a bar of 0.45 and 0.54 for predicting no change"}}, "known_limit": "Against measurements of liquid metals on crystals with a gap, this method's works of separation did worse than predicting no change. They are those of ideal, clean faces, and can be many times the measured ones, above all on diamond, SiC and nitrides.", "warnings": ["Nothing tests how far the two crystals would react in time, or whether this interface could be grown. Other faces, endings or oxygen contents can give very different values."], "caution": "Some of these results are doubtful; see the notes after them.", "substrate": {"formula": "ZnWO4", "space_group": "P2/c", "lattice_lengths_A": [4.661, 5.689, 4.908], "face": "(010)", "cells_in_the_ending": 1, "outer_planes_before_relaxing": "O₂, Zn at 0.3 Å, W at 1.1 Å, O₂ at 1.6 Å", "on_the_relaxed_bare_face": "each element's outermost atom lies at a depth of 0.0 Å for O, 0.5 Å for Zn and 1.1 Å for W", "hse06_gap_eV": 4.35, "r2scan_rvv10_gap_without_spin_orbit_coupling_eV": 3.26, "spin_orbit_coupling_included": true, "bare_ionisation_energy_eV": 8.18, "bare_electron_affinity_eV": 3.83}, "film": {"formula": "W5Si3", "space_group": "I4/mcm", "lattice_lengths_A": [9.595, 9.595, 4.925], "face": "(100)", "cells_in_the_ending": 1, "outer_planes_before_relaxing": "W₂, Si₂ at 1.0 Å, W₂ at 1.9 Å, W₂Si₂ at 2.7 Å", "on_the_relaxed_bare_face": "each element's outermost atom lies at a depth of 0.0 Å for W and 0.5 Å for Si", "note": "The lattice lengths are the unstrained crystal's, and the bare levels the strained film's.", "bare_work_function_eV": 4.34}, "fit": "1 cell of W₅Si₃(100) on 2 of ZnWO₄(010), with [001] along [001], in 45.8 Å² and 144 atoms; the film is strained by −0.3% and −2.9% in the plane and +1.4% along its normal", "values": {"electron_barrier_eV": 0.33, "hole_barrier_eV": 4.01, "work_of_separation_J_per_m2": 1.58, "shortest_distance_across_A": 2.01, "interface_dipole_eV": 0.18}, "standard_errors": {"electron_barrier_eV": 0.2, "hole_barrier_eV": 0.2, "interface_dipole_eV": 0.2}, "definitions": {"electron_barrier_eV": "The substrate's conduction edge less the Fermi level.", "hole_barrier_eV": "The Fermi level less the substrate's valence edge.", "work_of_separation_J_per_m2": "The energy to part the interface into two relaxed slabs, with the film still strained.", "shortest_distance_across_A": "The shortest distance between an atom of the substrate and one of the film.", "interface_dipole_eV": "How far joining raises the film's levels against the substrate's, from where a common vacuum level puts them.", "standard_errors": "Rough allowances for tied endings, a field in a slab, charge in r²SCAN's bands or a semimetal's gap on the k-mesh. They aren't statistical, and leave out the method's own error."}, "search": ["the learned potential PET-MAD, with D3's dispersion, relaxed 32 placings, and has a work of separation of 1.68 J/m² for this one", "ZnWO₄ ends, before relaxing and in one cell of its face, in O₂, Zn at 0.3 Å, W at 1.1 Å, O₂ at 1.6 Å", "W₅Si₃ ends, before relaxing and in one cell of its face, in W₂, Si₂ at 1.0 Å, W₂ at 1.9 Å, W₂Si₂ at 2.7 Å"], "other_endings": [], "bonding": "shortest distance across 2.01 Å (W–O, the film's atom first); contacts within 1.17 times their covalent radii and 0.7 Å of both atoms' shortest: W–O 4.4 per nm² at 2.01 Å", "structure": {"cell_A": [[0.041, 4.908, 0.0], [-9.322, 0.0, 0.0], [0.0, 0.0, 51.2]], "symbols": "O O Zn W O O O O W Zn O O O O Zn W O O O O W Zn O O O O Zn W O O O O W Zn O O O O Zn W O O O O W Zn O O O O Zn W O O O O W Zn O O O O Zn W O O O O W Zn O O O O Zn W O O O O W Zn O O O O Zn W O O O O W Zn O O W W Si Si W W W W Si Si W W Si Si W W W W Si Si W W W W Si Si W W Si Si W W W W Si Si W W W W Si Si W W Si Si W W", "substrate_atoms": 96, "positions_from_the_learned_potential_A": [[-3.43, 4.59, 6.69], [-1.18, 2.78, 6.69], [-4.66, 1.24, 7.22], [-2.31, 3.69, 7.73], [-3.35, 2.19, 8.26], [-1.3, 0.28, 8.26], [-1.3, 2.75, 9.44], [-3.31, 4.62, 9.44], [-2.32, 1.23, 9.91], [0.03, 3.68, 10.65], [-1.13, 0.47, 11.0], [-3.51, 1.98, 11.0], [-3.49, 4.43, 12.38], [-1.11, 2.93, 12.38], [-4.65, 1.23, 12.7], [-2.3, 3.68, 13.49], [-3.33, 2.14, 13.93], [-1.31, 0.32, 13.93], [-1.29, 2.77, 15.13], [-3.31, 4.59, 15.13], [-2.32, 1.23, 15.57], [0.03, 3.68, 16.36], [-1.13, 0.48, 16.68], [-3.51, 1.98, 16.68], [-3.49, 4.43, 18.07], [-1.11, 2.93, 18.07], [-4.65, 1.23, 18.39], [-2.3, 3.68, 19.18], [-3.33, 2.14, 19.62], [-1.31, 0.32, 19.62], [-1.29, 2.77, 20.82], [-3.31, 4.59, 20.82], [-2.32, 1.23, 21.26], [0.03, 3.68, 22.05], [-1.13, 0.48, 22.37], [-3.51, 1.98, 22.37], [-3.49, 4.42, 23.77], [-1.12, 2.91, 23.77], [-4.65, 1.23, 24.02], [-2.33, 3.63, 24.86], [-3.33, 2.1, 25.34], [-1.29, 0.26, 25.32], [-1.27, 2.7, 26.51], [-3.32, 4.57, 26.51], [-2.22, 1.13, 26.94], [0.03, 3.68, 27.55], [-1.12, 0.28, 28.06], [-3.3, 1.93, 28.19], [-8.09, 4.59, 6.69], [-5.84, 2.78, 6.69], [0.0, 1.24, 7.22], [-6.97, 3.69, 7.73], [-8.01, 2.19, 8.26], [-5.96, 0.28, 8.26], [-5.96, 2.75, 9.44], [-7.97, 4.62, 9.44], [-6.98, 1.23, 9.91], [-4.63, 3.68, 10.65], [-5.79, 0.47, 11.0], [-8.18, 1.98, 11.0], [-8.15, 4.43, 12.38], [-5.77, 2.93, 12.38], [0.01, 1.23, 12.7], [-6.96, 3.68, 13.49], [-7.99, 2.14, 13.93], [-5.97, 0.32, 13.93], [-5.95, 2.77, 15.13], [-7.97, 4.59, 15.13], [-6.98, 1.23, 15.57], [-4.63, 3.68, 16.36], [-5.79, 0.48, 16.68], [-8.17, 1.98, 16.68], [-8.15, 4.43, 18.07], [-5.77, 2.93, 18.07], [0.01, 1.23, 18.39], [-6.96, 3.68, 19.18], [-7.99, 2.14, 19.62], [-5.97, 0.32, 19.62], [-5.95, 2.77, 20.82], [-7.97, 4.59, 20.82], [-6.98, 1.23, 21.26], [-4.63, 3.68, 22.05], [-5.79, 0.48, 22.37], [-8.17, 1.98, 22.37], [-8.14, 4.45, 23.77], [-5.76, 2.95, 23.78], [-9.31, 1.23, 24.0], [-6.93, 3.73, 24.87], [-8.0, 2.19, 25.33], [-5.96, 0.35, 25.34], [-5.94, 2.8, 26.52], [-7.98, 4.66, 26.51], [-7.07, 1.33, 26.95], [-4.62, 3.68, 27.65], [-6.0, 0.53, 28.2], [-8.18, 2.17, 28.06], [-5.23, 2.46, 44.51], [-4.04, 0.01, 44.51], [-6.44, 0.0, 43.85], [-2.83, 2.45, 43.84], [-2.1, 4.91, 42.81], [-7.12, 2.45, 42.81], [-4.62, 3.68, 42.1], [-4.63, 1.23, 42.1], [-9.27, 3.68, 42.48], [-9.3, 1.23, 42.49], [-7.25, 0.0, 41.41], [-2.02, 2.46, 41.41], [-3.01, 4.91, 40.48], [-6.22, 2.46, 40.49], [-0.62, 0.0, 40.08], [-8.65, 2.46, 40.08], [-3.92, 2.46, 39.46], [-5.35, 0.0, 39.46], [-1.54, 2.47, 38.94], [-7.69, 4.9, 38.94], [-6.72, 2.45, 38.07], [-2.56, 0.0, 38.07], [-9.3, 1.23, 37.32], [-9.27, 3.68, 37.31], [-4.64, 1.23, 37.31], [-4.62, 3.68, 37.32], [-2.54, 2.46, 36.56], [-6.74, 0.0, 36.56], [-7.72, 2.45, 35.69], [-1.55, 0.01, 35.69], [-5.33, 2.46, 35.18], [-3.94, 0.01, 35.18], [-8.68, 0.0, 34.55], [-0.59, 2.46, 34.56], [-6.25, 0.02, 34.16], [-3.02, 2.44, 34.16], [-2.01, 0.0, 33.21], [-7.26, 2.46, 33.21], [-4.61, 3.69, 32.63], [-4.64, 1.23, 32.59], [-9.27, 3.68, 32.11], [-9.29, 1.23, 32.12], [-7.13, 0.0, 31.82], [-2.14, 2.45, 31.83], [-2.92, 4.87, 30.85], [-6.32, 2.49, 30.85], [-3.96, 2.47, 30.0], [-5.27, 4.9, 30.0]], "relaxed_positions_A": [[-3.43, 4.59, 6.69], [-1.18, 2.78, 6.69], [-4.66, 1.24, 7.22], [-2.31, 3.69, 7.73], [-3.35, 2.19, 8.26], [-1.3, 0.28, 8.26], [-1.3, 2.75, 9.44], [-3.31, 4.62, 9.44], [-2.32, 1.23, 9.91], [0.03, 3.68, 10.65], [-1.13, 0.47, 11.0], [-3.51, 1.98, 11.0], [-3.49, 4.43, 12.38], [-1.11, 2.93, 12.38], [-4.65, 1.23, 12.7], [-2.3, 3.68, 13.49], [-3.33, 2.14, 13.93], [-1.31, 0.32, 13.93], [-1.29, 2.77, 15.13], [-3.31, 4.59, 15.13], [-2.32, 1.23, 15.57], [0.03, 3.68, 16.36], [-1.13, 0.48, 16.68], [-3.51, 1.98, 16.68], [-3.49, 4.43, 18.07], [-1.11, 2.93, 18.07], [-4.65, 1.23, 18.39], [-2.3, 3.68, 19.18], [-3.33, 2.14, 19.62], [-1.31, 0.32, 19.62], [-1.29, 2.77, 20.82], [-3.31, 4.59, 20.82], [-2.32, 1.23, 21.26], [0.03, 3.68, 22.05], [-1.13, 0.48, 22.37], [-3.51, 1.98, 22.37], [-3.49, 4.42, 23.76], [-1.12, 2.9, 23.75], [-4.65, 1.23, 24.08], [-2.33, 3.62, 24.86], [-3.33, 2.1, 25.33], [-1.3, 0.25, 25.31], [-1.28, 2.71, 26.5], [-3.32, 4.55, 26.5], [-2.22, 1.12, 26.95], [0.03, 3.68, 27.58], [-1.11, 0.3, 28.06], [-3.32, 1.87, 28.19], [-8.09, 4.59, 6.69], [-5.84, 2.78, 6.69], [0.0, 1.24, 7.22], [-6.97, 3.69, 7.73], [-8.01, 2.19, 8.26], [-5.96, 0.28, 8.26], [-5.96, 2.75, 9.44], [-7.97, 4.62, 9.44], [-6.98, 1.23, 9.91], [-4.63, 3.68, 10.65], [-5.79, 0.47, 11.0], [-8.18, 1.98, 11.0], [-8.15, 4.43, 12.38], [-5.77, 2.93, 12.38], [0.01, 1.23, 12.7], [-6.96, 3.68, 13.49], [-7.99, 2.14, 13.93], [-5.97, 0.32, 13.93], [-5.95, 2.77, 15.13], [-7.97, 4.59, 15.13], [-6.98, 1.23, 15.57], [-4.63, 3.68, 16.36], [-5.79, 0.48, 16.68], [-8.17, 1.98, 16.68], [-8.15, 4.43, 18.07], [-5.77, 2.93, 18.07], [0.01, 1.23, 18.39], [-6.96, 3.68, 19.18], [-7.99, 2.14, 19.62], [-5.97, 0.32, 19.62], [-5.95, 2.77, 20.82], [-7.97, 4.59, 20.82], [-6.98, 1.23, 21.26], [-4.63, 3.68, 22.05], [-5.79, 0.48, 22.37], [-8.17, 1.98, 22.37], [-8.14, 4.46, 23.75], [-5.77, 2.95, 23.76], [-9.31, 1.23, 24.08], [-6.93, 3.74, 24.86], [-8.0, 2.2, 25.32], [-5.96, 0.35, 25.33], [-5.94, 2.82, 26.5], [-7.98, 4.65, 26.5], [-7.07, 1.34, 26.96], [-4.63, 3.68, 27.68], [-5.98, 0.58, 28.19], [-8.19, 2.15, 28.07], [-5.23, 2.46, 44.57], [-4.04, 0.01, 44.57], [-6.45, 0.0, 43.91], [-2.83, 2.45, 43.9], [-2.11, 4.91, 42.87], [-7.13, 2.45, 42.87], [-4.62, 3.68, 42.15], [-4.64, 1.23, 42.15], [-9.28, 3.68, 42.54], [-9.3, 1.23, 42.55], [-7.25, 0.0, 41.47], [-2.02, 2.46, 41.47], [-3.02, 4.91, 40.54], [-6.22, 2.46, 40.54], [-0.62, 0.0, 40.14], [-8.66, 2.46, 40.14], [-3.93, 2.46, 39.52], [-5.35, 0.0, 39.52], [-1.54, 2.47, 39.0], [-7.7, 4.9, 39.0], [-6.72, 2.45, 38.13], [-2.56, 0.0, 38.12], [-9.3, 1.23, 37.37], [-9.28, 3.68, 37.37], [-4.64, 1.23, 37.37], [-4.62, 3.68, 37.37], [-2.54, 2.46, 36.62], [-6.74, 0.0, 36.62], [-7.74, 2.45, 35.75], [-1.54, 0.01, 35.75], [-5.35, 2.45, 35.2], [-3.93, 0.01, 35.2], [-8.66, 0.01, 34.61], [-0.62, 2.45, 34.61], [-6.23, 0.02, 34.19], [-3.05, 2.44, 34.19], [-2.06, 0.01, 33.24], [-7.22, 2.45, 33.24], [-4.62, 3.68, 32.61], [-4.64, 1.23, 32.55], [-9.28, 3.68, 32.24], [-9.3, 1.23, 32.2], [-7.13, 0.01, 31.85], [-2.15, 2.45, 31.85], [-2.92, 4.89, 30.85], [-6.32, 2.48, 30.85], [-3.95, 2.46, 30.01], [-5.29, 4.91, 30.01]], "largest_force_eV_per_A": 0.038}, "notes_on_the_results": {"warnings": ["The Fermi level has reached r²SCAN's own conduction band, whose carriers hold it back, so the barriers are less sure. The edges are read just behind the relaxed atoms."]}, "run_times": ["structure search with the learned potential PET-MAD and D3 (144 atoms): 400 s on 16 vCPUs (AMD EPYC).", "r²SCAN+rVV10 potentials and edges of a bulk crystal in our DFT code (12 atoms): 11 s on 16 vCPUs (Intel Xeon).", "HSE06 band edges of a bulk crystal in our DFT code (12 atoms): 9 s on 16 vCPUs (AMD EPYC).", "r²SCAN+rVV10 relaxation of a slab in our DFT code, 3 runs (48 to 144 atoms): 57 to 413 s each on 16 vCPUs (AMD EPYC).", "r²SCAN+rVV10 single point of a slab in our DFT code (144 atoms): 182 s on 60 vCPUs (AMD EPYC).", "r²SCAN+rVV10 single point of a slab in our DFT code, 2 runs (48 to 96 atoms): 74 to 158 s each on 16 vCPUs (AMD EPYC)."]}